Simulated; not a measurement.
{"material": "Pm-3m NdHg(100) on C2/c Li₃TaO₄(001)", "family": "metals on semiconductors and insulators", "design": {"substrate": "Li3TaO4", "film": "NdHg", "fit": 1}, "method": "One abrupt interface between two stoichiometric slabs in vacuum, at 0 K, with the film strained to the substrate. Indices are on the axes of each space group's standard setting. Each crystal was relaxed beforehand in r²SCAN+rVV10 in VASP. The learned potential PET-MAD ranked its faces and endings, and with D3 chose the arrangement, and but for magnetic metals and some other magnets set the film's thinning and inner displacements and each slab's far face, which DFT holds as they are. r²SCAN+rVV10 in our DFT code (PAW, 480 eV, dipole correction) relaxed up to 6 Å on each side of the interface, and the same atoms of each slab alone, for up to three pairs of endings. The values are those of the pair with the highest work of separation less the cost of its two cuts, which is the potential's less what the bare slabs gain in DFT. Band edges are those of the unstrained bulk crystals in HSE06, plus any spin–orbit shift from r²SCAN in VASP, lined up by the atoms' potentials in each slab's middle, and followed to the interface along any field there.", "check_against_measurements": {"summary": "The barriers were compared with published measurements on 249 pairs, whatever face was measured and with a pair's two barriers related by its measured gap, and were 0.45 eV off for electrons and 0.53 for holes (root mean square), with the largest misses on wide gaps. Their differences between two substrates under one metal beat predicting none, though for electrons only narrowly without the gaps of over 5 eV, but those between two metals on one substrate didn't: they were 0.44 eV off against 0.38, though 70% of those measured at 0.2 eV or more had the right sign. The works were compared with those of 62 pairs, mostly from liquid drops on ceramics or glass and then raised by 28% (the median by which the solid metals' calculated surface energies exceed their liquids' measured surface tensions), and were 0.76 J/m² too high on average, most of all on nitrides, SiC and diamond, and their differences were worse than predicting none (1.04 against 0.54 J/m²). The dipole is unchecked. Where two metals' barriers were calculated to differ by 0.65 eV or more, the measured difference was typically a third of that, so a ranking of metals is the calculation's, and may not hold in real contacts. The 25 electron barriers that were calculated at 0.6 eV or less, with 1.5 eV or more for holes, were 0.5 eV too low on average. About a fifth of the library was added after this comparison: most of its magnets, ordered alloys and semimetals, every crystal of over 24 atoms, and those with Pr, Nd or a noble gas. Eleven electron barriers with those metals, seven of them Cr's, were then 0.77 eV off, or 0.43 without Cr on BN, which was 2.2 eV too low. Three more were stopped unfinished.", "properties": {"electron barrier": {"bar": "missed, with an error in a change of substrate of 0.63 eV, against a bar of 0.40 and 1.31 for predicting no change", "least_change_taken_as_resolved": "0.65 eV"}, "hole barrier": {"bar": "missed, with an error in a change of substrate of 0.80 eV, against a bar of 0.40 and 1.71 for predicting no change", "least_change_taken_as_resolved": "0.8 eV"}}, "failed": {"a barrier's change between two metals on one substrate": "an error of 0.44 eV, against a bar of 0.40 and 0.38 for predicting no change", "work of separation": "an error in a change of 1.04 J/m², against a bar of 0.45 and 0.54 for predicting no change"}}, "known_limit": "Against measurements of liquid metals on crystals with a gap, this method's works of separation did worse than predicting no change. They are those of ideal, clean faces, and can be many times the measured ones, above all on diamond, SiC and nitrides.", "warnings": ["The 4f electrons of Nd are held in the core, as for a trivalent atom, by pslibrary's PAW files with an added f projector that was set by agreement with VASP.", "Only those faces of Li₃TaO₄ that have small cells were tried, so it may have one of lower energy.", "Nothing tests how far the two crystals would react in time, or whether this interface could be grown. Other faces, endings or oxygen contents can give very different values."], "caution": "Some of these results are doubtful; see the notes after them.", "substrate": {"formula": "Li3TaO4", "space_group": "C2/c", "lattice_lengths_A": [8.431, 8.459, 9.246], "face": "(001)", "cells_in_the_ending": 1, "outer_planes_before_relaxing": "Li₃TaO₄, Li₃TaO₄ at 2.2 Å", "on_the_relaxed_bare_face": "each element's outermost atom lies at a depth of 0.0 Å for O, 0.2 Å for Li and 0.5 Å for Ta", "hse06_gap_eV": 6.16, "r2scan_rvv10_gap_without_spin_orbit_coupling_eV": 5.12, "spin_orbit_coupling_included": true, "bare_ionisation_energy_eV": 7.66, "bare_electron_affinity_eV": 1.5}, "film": {"formula": "NdHg", "space_group": "Pm-3m", "lattice_lengths_A": [3.8, 3.8, 3.8], "face": "(100)", "cells_in_the_ending": 1, "outer_planes_before_relaxing": "Nd, Hg at 1.9 Å", "on_the_relaxed_bare_face": "each element's outermost atom lies at a depth of 0.0 Å for Nd and 1.6 Å for Hg", "note": "The lattice lengths are the unstrained crystal's, and the bare levels the strained film's.", "bare_work_function_eV": 3.22}, "fit": "5 cells of NdHg(100) on 2 of Li₃TaO₄(001), with [02-1] along [100], in 71.3 Å² and 200 atoms; the film is strained by −0.4% and −0.8% in the plane and +1.1% along its normal", "values": {"electron_barrier_eV": 1.08, "hole_barrier_eV": 5.07, "work_of_separation_J_per_m2": 1.28, "shortest_distance_across_A": 2.46, "interface_dipole_eV": 0.64}, "standard_errors": {"work_of_separation_J_per_m2": 0.01, "electron_barrier_eV": 0.05, "hole_barrier_eV": 0.05, "interface_dipole_eV": 0.05}, "definitions": {"electron_barrier_eV": "The substrate's conduction edge less the Fermi level.", "hole_barrier_eV": "The Fermi level less the substrate's valence edge.", "work_of_separation_J_per_m2": "The energy to part the interface into two relaxed slabs, with the film still strained.", "shortest_distance_across_A": "The shortest distance between an atom of the substrate and one of the film.", "interface_dipole_eV": "How far joining raises the film's levels against the substrate's, from where a common vacuum level puts them.", "standard_errors": "Rough allowances for tied endings, a field in a slab, charge in r²SCAN's bands or a semimetal's gap on the k-mesh. They aren't statistical, and leave out the method's own error."}, "search": ["the learned potential PET-MAD, with D3's dispersion, relaxed 64 placings of 4 pairs of endings, and has a work of separation of 1.42 J/m² for this one", "Li₃TaO₄ ends, before relaxing and in one cell of its face, in Li₃TaO₄, Li₃TaO₄ at 2.2 Å", "NdHg ends, before relaxing and in one cell of its face, in Nd, Hg at 1.9 Å", "the potential has no spin, and was given La in place of Nd"], "other_endings": ["in the same DFT with Li₃TaO₄ ending in Li₃TaO₄, Li₃TaO₄ at 2.1 Å, which ranks 0.01 J/m² behind: electron barrier 0.98 eV, hole barrier 5.18 eV, dipole +0.75 eV and work of separation 1.27 J/m², with a bare ionisation energy of 7.66 eV for Li₃TaO₄ and Nd–O nearest across (its joined cell's furthest atom, of Nd, moved 1.20 Å; less sure, for the start of a reaction or of mixing)", "in the same DFT with Li₃TaO₄ ending in Li₃TaO₄, Li₃TaO₄ at 2.1 Å and NdHg ending in Hg, Nd at 1.9 Å, which ranks 0.94 J/m² behind: electron barrier 2.37 eV, hole barrier 3.78 eV, dipole +0.35 eV and work of separation 0.47 J/m², with a bare ionisation energy of 7.66 eV for Li₃TaO₄, a bare work function of 4.22 eV for NdHg and Hg–O nearest across (its joined cell's furthest atom, of O, moved 0.25 Å)", "another pair of endings ties with the first, in this ranking or in the potential's alone, so its values could have come first"], "bonding": "shortest distance across 2.46 Å (Nd–O, the film's atom first); contacts within 1.17 times their covalent radii and 0.7 Å of both atoms' shortest: Nd–O 12.6 per nm² at 2.46–2.71 Å, Nd–Li 8.4 per nm² at 2.75–3.03 Å, Nd–Ta 1.4 per nm² at 3.00 Å, Hg–Ta 1.4 per nm² at 3.36 Å", "structure": {"cell_A": [[5.952, 5.971, 0.0], [-5.991, 5.971, 0.0], [0.0, 0.0, 50.4]], "symbols": "Li O O Li Ta O Li O O Li O Ta Li O O Li Li O O Li Ta O Li O O Li O Ta Li O O Li Li O O Li Ta O Li O O Li O Ta Li O O Li Li O O Li Ta O Li O O Li O Ta Li O O Li Li O O Li Ta O Li O O Li O Ta Li O O Li Li O O Li Ta O Li O O Li O Ta Li O O Li Li O O Li Ta O Li O O Li O Ta Li O O Li Li O O Li Ta O Li O O Li O Ta Li O O Li Li O O Li Ta O Li O O Li O Ta Li O O Li Li O O Li Ta O Li O O Li O Ta Li O O Li Hg Nd Hg Nd Hg Nd Hg Nd Hg Nd Hg Nd Hg Nd Hg Nd Hg Nd Hg Nd Hg Nd Hg Nd Hg Nd Hg Nd Hg Nd Hg Nd Hg Nd Hg Nd Hg Nd Hg Nd", "substrate_atoms": 160, "positions_from_the_learned_potential_A": [[0.89, 2.08, 7.69], [-3.48, 6.94, 7.53], [-0.97, 9.61, 7.49], [0.33, 5.12, 7.77], [-2.05, 8.11, 7.96], [-0.72, 6.78, 7.9], [3.65, 5.22, 7.74], [2.32, 3.66, 7.97], [-2.27, 8.29, 9.84], [-3.85, 6.71, 9.81], [0.76, 5.15, 9.83], [2.02, 3.76, 9.87], [-0.47, 6.69, 9.91], [0.84, 2.29, 9.97], [3.63, 5.14, 10.0], [-0.79, 9.72, 10.06], [-2.29, 8.23, 11.91], [2.34, 3.82, 11.87], [-0.82, 6.65, 11.91], [0.76, 2.0, 11.95], [3.71, 5.43, 11.96], [-3.68, 6.67, 12.02], [0.73, 5.32, 12.07], [-0.85, 9.8, 12.06], [3.8, 5.13, 13.93], [2.24, 3.65, 13.94], [0.67, 2.3, 13.97], [-0.77, 9.5, 14.02], [-3.76, 6.98, 14.03], [-2.2, 8.27, 14.07], [0.64, 5.15, 14.12], [-0.76, 6.71, 14.12], [3.73, 5.22, 15.98], [-0.69, 9.8, 15.98], [-3.81, 6.66, 16.03], [-2.52, 8.22, 16.07], [0.94, 5.23, 16.08], [2.18, 3.81, 16.13], [0.83, 2.24, 16.16], [-0.66, 6.64, 16.17], [0.63, 5.31, 18.04], [-0.86, 9.71, 18.05], [-2.21, 8.14, 18.09], [-0.97, 6.72, 18.13], [2.48, 3.73, 18.14], [3.77, 5.29, 18.19], [0.66, 2.15, 18.23], [-3.77, 6.73, 18.24], [0.72, 5.24, 20.09], [-0.67, 6.8, 20.1], [2.16, 3.68, 20.14], [3.73, 4.97, 20.19], [0.74, 2.44, 20.2], [-0.7, 9.65, 20.24], [-2.27, 8.3, 20.28], [-3.83, 6.82, 20.29], [0.84, 2.15, 22.18], [-0.75, 6.63, 22.1], [3.63, 5.26, 22.26], [-3.75, 6.53, 22.22], [-0.78, 9.97, 22.24], [0.81, 5.26, 22.33], [-2.36, 8.15, 22.44], [2.28, 3.73, 22.21], [0.69, 2.31, 24.08], [-3.69, 6.77, 24.23], [-0.84, 9.65, 24.34], [0.59, 5.26, 24.24], [-2.09, 8.21, 24.39], [-0.84, 6.77, 24.46], [3.87, 5.25, 24.26], [2.33, 3.61, 24.7], [-2.43, 7.98, 26.4], [-3.31, 6.3, 26.02], [1.0, 5.28, 26.74], [2.23, 3.74, 26.7], [-0.89, 6.39, 26.29], [0.67, 2.54, 26.95], [3.9, 4.69, 27.06], [-0.42, 10.23, 26.14], [0.87, 8.05, 7.69], [2.49, 6.94, 7.53], [-0.95, 3.64, 7.49], [0.31, 11.09, 7.77], [-2.03, 2.14, 7.96], [-0.7, 0.81, 7.9], [-2.32, 5.22, 7.74], [-3.65, 3.66, 7.97], [-2.25, 2.32, 9.84], [2.13, 6.71, 9.81], [0.74, 11.12, 9.83], [2.0, 9.74, 9.87], [-0.45, 0.72, 9.91], [0.82, 8.26, 9.97], [-2.34, 5.14, 10.0], [-0.78, 3.75, 10.06], [3.68, 8.23, 11.91], [-3.63, 3.82, 11.87], [5.15, 6.65, 11.91], [0.74, 7.97, 11.95], [-2.26, 5.43, 11.96], [2.3, 6.67, 12.02], [-5.25, 5.32, 12.07], [-0.83, 3.83, 12.06], [-2.17, 5.13, 13.93], [2.22, 9.62, 13.94], [0.65, 8.27, 13.97], [-0.75, 3.53, 14.02], [2.21, 6.98, 14.03], [-2.18, 2.3, 14.07], [0.62, 11.12, 14.12], [5.21, 6.71, 14.12], [-2.24, 5.22, 15.98], [-0.67, 3.83, 15.98], [2.16, 6.66, 16.03], [3.45, 8.22, 16.07], [-5.04, 5.23, 16.08], [-3.8, 3.81, 16.13], [0.81, 8.21, 16.16], [-0.64, 0.67, 16.17], [0.61, 11.28, 18.04], [-0.84, 3.74, 18.05], [3.76, 8.14, 18.09], [5.0, 6.72, 18.13], [-3.49, 3.73, 18.14], [-2.2, 5.29, 18.19], [0.64, 8.12, 18.23], [2.2, 6.73, 18.24], [-5.25, 5.24, 20.09], [-0.65, 0.83, 20.1], [2.14, 9.65, 20.14], [-2.25, 4.97, 20.19], [0.72, 8.42, 20.2], [-0.68, 3.68, 20.24], [-2.25, 2.33, 20.28], [2.14, 6.82, 20.29], [0.79, 8.1, 22.17], [5.19, 6.66, 22.21], [-2.31, 5.3, 22.2], [2.21, 6.52, 22.22], [-0.75, 3.95, 22.24], [-5.16, 5.29, 22.32], [3.61, 8.07, 22.41], [-3.67, 3.71, 22.27], [0.75, 8.4, 24.09], [2.18, 6.79, 24.23], [-0.84, 3.6, 24.3], [-5.05, 5.06, 24.24], [-2.24, 2.26, 24.4], [5.06, 6.82, 24.5], [-2.15, 5.07, 24.15], [-3.63, 3.65, 24.34], [3.31, 8.08, 26.42], [1.58, 7.07, 26.05], [-4.81, 5.43, 26.68], [-3.71, 3.79, 27.07], [0.06, 0.91, 26.06], [0.63, 8.68, 26.76], [-2.05, 4.87, 26.73], [-0.64, 3.73, 26.12], [2.31, 3.67, 42.91], [-1.28, 8.44, 41.05], [2.32, 3.67, 39.04], [-1.28, 8.44, 37.0], [2.32, 3.66, 35.08], [-1.21, 8.64, 32.88], [2.3, 3.8, 30.4], [-1.09, 8.77, 28.59], [1.11, 7.25, 42.91], [3.5, 6.05, 41.05], [1.12, 7.25, 39.04], [3.51, 6.05, 37.0], [1.12, 7.24, 35.08], [3.3, 6.1, 32.86], [0.85, 6.89, 30.72], [3.31, 6.53, 28.56], [-1.27, 2.47, 42.91], [1.13, 1.28, 41.05], [-1.25, 2.47, 39.04], [1.14, 1.27, 37.0], [-1.26, 2.47, 35.08], [-4.7, 7.19, 32.93], [-0.92, 2.21, 30.86], [-4.6, 6.98, 28.77], [-2.47, 6.06, 42.91], [-0.08, 4.86, 41.05], [-2.46, 6.06, 39.04], [-0.07, 4.86, 37.0], [-2.46, 6.05, 35.08], [-0.13, 4.73, 32.94], [-2.2, 6.45, 30.81], [-0.48, 4.59, 28.82], [-0.1, 10.83, 42.91], [-3.66, 3.67, 41.05], [-0.09, 10.83, 39.04], [-3.65, 3.66, 37.0], [-0.09, 10.83, 35.08], [2.31, 9.59, 33.26], [-0.52, 11.11, 30.74], [-3.69, 3.68, 30.32]], "relaxed_positions_A": [[0.89, 2.08, 7.69], [-3.48, 6.94, 7.53], [-0.97, 9.61, 7.49], [0.33, 5.12, 7.77], [-2.05, 8.11, 7.96], [-0.72, 6.78, 7.9], [3.65, 5.22, 7.74], [2.32, 3.66, 7.97], [-2.27, 8.29, 9.84], [-3.85, 6.71, 9.81], [0.76, 5.15, 9.83], [2.02, 3.76, 9.87], [-0.47, 6.69, 9.91], [0.84, 2.29, 9.97], [3.63, 5.14, 10.0], [-0.79, 9.72, 10.06], [-2.29, 8.23, 11.91], [2.34, 3.82, 11.87], [-0.82, 6.65, 11.91], [0.76, 2.0, 11.95], [3.71, 5.43, 11.96], [-3.68, 6.67, 12.02], [0.73, 5.32, 12.07], [-0.85, 9.8, 12.06], [3.8, 5.13, 13.93], [2.24, 3.65, 13.94], [0.67, 2.3, 13.97], [-0.77, 9.5, 14.02], [-3.76, 6.98, 14.03], [-2.2, 8.27, 14.07], [0.64, 5.15, 14.12], [-0.76, 6.71, 14.12], [3.73, 5.22, 15.98], [-0.69, 9.8, 15.98], [-3.81, 6.66, 16.03], [-2.52, 8.22, 16.07], [0.94, 5.23, 16.08], [2.18, 3.81, 16.13], [0.83, 2.24, 16.16], [-0.66, 6.64, 16.17], [0.63, 5.31, 18.04], [-0.86, 9.71, 18.05], [-2.21, 8.14, 18.09], [-0.97, 6.72, 18.13], [2.48, 3.73, 18.14], [3.77, 5.29, 18.19], [0.66, 2.15, 18.23], [-3.77, 6.73, 18.24], [0.72, 5.24, 20.09], [-0.67, 6.8, 20.1], [2.16, 3.68, 20.14], [3.73, 4.97, 20.19], [0.74, 2.44, 20.2], [-0.7, 9.65, 20.24], [-2.27, 8.3, 20.28], [-3.83, 6.82, 20.29], [0.83, 2.16, 22.16], [-0.74, 6.65, 22.25], [3.62, 5.26, 22.23], [-3.73, 6.53, 22.24], [-0.78, 9.99, 22.27], [0.8, 5.26, 22.32], [-2.38, 8.15, 22.42], [2.26, 3.72, 22.29], [0.7, 2.29, 24.14], [-3.69, 6.78, 24.22], [-0.86, 9.68, 24.3], [0.71, 5.19, 24.33], [-2.1, 8.26, 24.4], [-0.85, 6.81, 24.4], [3.81, 5.25, 24.34], [2.33, 3.64, 24.63], [-2.4, 8.01, 26.37], [-3.34, 6.35, 26.04], [0.86, 5.2, 26.54], [2.19, 3.74, 26.72], [-0.87, 6.38, 26.24], [0.72, 2.44, 26.81], [3.85, 4.75, 26.96], [-0.44, 10.26, 26.11], [0.87, 8.05, 7.69], [2.49, 6.94, 7.53], [-0.95, 3.64, 7.49], [0.31, 11.09, 7.77], [-2.03, 2.14, 7.96], [-0.7, 0.81, 7.9], [-2.32, 5.22, 7.74], [-3.65, 3.66, 7.97], [-2.25, 2.32, 9.84], [2.13, 6.71, 9.81], [0.74, 11.12, 9.83], [2.0, 9.74, 9.87], [-0.45, 0.72, 9.91], [0.82, 8.26, 9.97], [-2.34, 5.14, 10.0], [-0.78, 3.75, 10.06], [3.68, 8.23, 11.91], [-3.63, 3.82, 11.87], [5.15, 6.65, 11.91], [0.74, 7.97, 11.95], [-2.26, 5.43, 11.96], [2.3, 6.67, 12.02], [-5.25, 5.32, 12.07], [-0.83, 3.83, 12.06], [-2.17, 5.13, 13.93], [2.22, 9.62, 13.94], [0.65, 8.27, 13.97], [-0.75, 3.53, 14.02], [2.21, 6.98, 14.03], [-2.18, 2.3, 14.07], [0.62, 11.12, 14.12], [5.21, 6.71, 14.12], [-2.24, 5.22, 15.98], [-0.67, 3.83, 15.98], [2.16, 6.66, 16.03], [3.45, 8.22, 16.07], [-5.04, 5.23, 16.08], [-3.8, 3.81, 16.13], [0.81, 8.21, 16.16], [-0.64, 0.67, 16.17], [0.61, 11.28, 18.04], [-0.84, 3.74, 18.05], [3.76, 8.14, 18.09], [5.0, 6.72, 18.13], [-3.49, 3.73, 18.14], [-2.2, 5.29, 18.19], [0.64, 8.12, 18.23], [2.2, 6.73, 18.24], [-5.25, 5.24, 20.09], [-0.65, 0.83, 20.1], [2.14, 9.65, 20.14], [-2.25, 4.97, 20.19], [0.72, 8.42, 20.2], [-0.68, 3.68, 20.24], [-2.25, 2.33, 20.28], [2.14, 6.82, 20.29], [0.79, 8.11, 22.15], [5.2, 6.67, 22.32], [-2.31, 5.29, 22.2], [2.21, 6.52, 22.24], [-0.74, 3.95, 22.28], [-5.15, 5.3, 22.31], [3.6, 8.07, 22.4], [-3.69, 3.7, 22.32], [0.71, 8.42, 24.19], [2.18, 6.77, 24.22], [-0.83, 3.59, 24.29], [-5.04, 5.12, 24.3], [-2.23, 2.27, 24.42], [5.06, 6.81, 24.44], [-2.13, 5.08, 24.26], [-3.63, 3.65, 24.33], [3.3, 8.0, 26.38], [1.54, 7.03, 26.05], [-4.87, 5.45, 26.6], [-3.76, 3.79, 27.01], [-0.1, 0.87, 26.11], [0.58, 8.69, 26.59], [-2.08, 4.86, 26.59], [-0.55, 3.79, 26.08], [2.27, 3.72, 42.39], [-1.32, 8.5, 40.53], [2.28, 3.72, 38.52], [-1.32, 8.49, 36.48], [2.28, 3.72, 34.56], [-1.28, 8.67, 32.55], [2.2, 3.8, 30.08], [-1.04, 8.77, 28.46], [1.07, 7.3, 42.39], [3.46, 6.11, 40.53], [1.08, 7.31, 38.52], [3.47, 6.1, 36.48], [1.08, 7.3, 34.56], [3.22, 6.15, 32.52], [0.75, 6.9, 30.47], [3.28, 6.59, 28.49], [-1.31, 2.53, 42.39], [1.09, 1.33, 40.53], [-1.3, 2.53, 38.52], [1.1, 1.33, 36.48], [-1.3, 2.52, 34.56], [-4.76, 7.25, 32.6], [-0.98, 2.24, 30.64], [-4.67, 6.88, 28.67], [-2.51, 6.11, 42.39], [-0.12, 4.91, 40.53], [-2.5, 6.11, 38.52], [-0.11, 4.91, 36.48], [-2.5, 6.1, 34.56], [-0.15, 4.73, 32.58], [-2.3, 6.4, 30.66], [-0.67, 4.64, 28.7], [-0.14, 10.89, 42.39], [-3.7, 3.72, 40.53], [-0.13, 10.89, 38.52], [-3.69, 3.72, 36.48], [-0.13, 10.88, 34.56], [2.32, 9.7, 32.96], [-0.57, 11.12, 30.56], [-3.8, 3.63, 30.01]], "largest_force_eV_per_A": 0.031}, "notes_on_the_results": {"warnings": ["The joined cell has rearranged, moving an atom of Nd in NdHg by 1.2 Å, and another search could end elsewhere.", "In the joined cell, through much of the slab of NdHg, some distances between neighbours have changed by about 0.3 Å beyond any strain, so it may no longer have the structure that is named."]}, "run_times": ["structure search with the learned potential PET-MAD and D3 (200 atoms): 418 s on 16 vCPUs (Intel Xeon).", "r²SCAN+rVV10 potentials and edges of a bulk crystal in our DFT code (32 atoms): 25 s on 16 vCPUs (AMD EPYC).", "HSE06 band edges of a bulk crystal in our DFT code (32 atoms): 13 s on 60 vCPUs (AMD EPYC).", "r²SCAN+rVV10 relaxation of a slab in our DFT code, 5 runs (160 to 200 atoms): 74 to 853 s each on 16 vCPUs (AMD EPYC, Intel Xeon).", "r²SCAN+rVV10 single point of a slab in our DFT code, 5 runs (160 to 200 atoms): 108 to 673 s each on 16 vCPUs (AMD EPYC).", "r²SCAN+rVV10 relaxation of a slab in our DFT code, 2 runs (40 atoms): 143 to 219 s each on 16 vCPUs (AMD EPYC).", "r²SCAN+rVV10 single point of a slab in our DFT code, 2 runs (40 atoms): 122 to 225 s each on 16 vCPUs (AMD EPYC)."]}